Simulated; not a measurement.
{"material": "amorphous Sb₂₀Ge₁₁Se₅₁.₁S₁₇.₉", "family": "chalcogenide glasses", "design": {"Ge": 11, "As": 0, "Sb": 20, "Si": 0, "Ga": 0, "chalcogens": {"Se": 74, "S": 26}}, "nominal_atomic_percent": {"Sb": 20, "Ge": 11, "Se": 51.06, "S": 17.94}, "method": "One small cell of this glass. Two learned potentials were used, both NEPs fitted to r²SCAN-D3. The second is the first, fitted further with 1,739 structures of Sb with S, Se or Te. The second quenched this cell from the melt, at the density of its own larger glasses. The first's quench, which is also among the runs, only gave the glass's own record its density. r²SCAN-D3 in the DFT code relaxed the atoms without spin, with the volume held, and HSE06 was run on the result. A gap lies between a cell's highest filled and lowest empty levels at Γ. The gap without tail states leaves about four orbitals per hundred atoms out of each band. The formation energy is from the elements' crystals, with no correction. The quench is many orders of magnitude faster than any real melt's, and the glass has no hydrogen or pores, so a deposited film may be denser or lighter. This composition may crystallise or unmix when it is really melted. The potentials' structures are approximate, which can leave the gaps a little too narrow, and the second's haven't been compared with measurements.", "check_against_measurements": "None of these values has been checked against measurements.", "atoms_in_the_cell": {"Ge": 9, "S": 14, "Sb": 16, "Se": 41}, "shows_crystalline_order": false, "formation_energy_ev_per_atom": -0.152, "r2scan_gap_ev": null, "r2scan_gap_without_tail_states_ev": 1.814, "hse06_gap_ev": null, "hse06_gap_without_tail_states_ev": 2.349, "relaxation": {"converged": true, "largest_force_left_ev_per_angstrom": 0.037}, "structure_from_the_learned_potential": {"cubic_cell_side_angstrom": 13.523, "positions_angstrom": {"Ge": [[3.236, 9.71, 4.439], [4.965, 3.499, 5.209], [10.976, 6.329, 6.244], [0.945, 2.008, 0.837], [5.317, 8.324, 11.017], [2.2, 0.359, 12.137], [12.388, 3.148, 5.757], [9.454, 2.3, 13.188], [3.805, 3.605, 2.049]], "S": [[12.112, 11.839, 0.405], [1.576, 3.851, 1.941], [1.031, 2.282, 12.135], [6.026, 9.608, 12.681], [9.628, 12.078, 3.825], [8.178, 3.685, 11.997], [8.024, 6.287, 8.119], [2.418, 0.261, 7.95], [4.442, 2.078, 3.563], [11.629, 12.514, 3.644], [9.785, 9.058, 13.104], [3.129, 4.037, 6.328], [4.899, 10.501, 5.698], [12.907, 6.834, 7.16]], "Sb": [[11.18, 7.361, 0.729], [6.475, 9.531, 2.511], [12.707, 7.608, 9.492], [4.17, 5.556, 7.994], [3.146, 5.899, 11.886], [12.153, 13.429, 5.92], [8.749, 12.464, 1.511], [9.015, 7.051, 10.258], [2.36, 11.481, 8.924], [6.756, 4.683, 0.225], [10.016, 1.663, 9.436], [11.581, 10.402, 12.009], [7.206, 11.406, 11.487], [6.075, 0.769, 7.97], [9.851, 4.225, 2.972], [0.187, 10.22, 1.382]], "Se": [[5.85, 13.333, 12.618], [12.046, 5.134, 4.327], [7.94, 12.919, 6.76], [0.015, 8.742, 12.7], [12.262, 1.562, 1.63], [10.403, 1.865, 5.76], [6.504, 9.117, 5.121], [6.763, 2.884, 6.589], [0.417, 1.576, 5.0], [9.006, 6.483, 2.069], [2.582, 4.547, 9.78], [5.728, 11.229, 9.362], [2.409, 0.126, 0.978], [12.577, 1.537, 8.929], [9.694, 8.092, 5.288], [6.309, 8.944, 8.942], [13.488, 10.788, 8.068], [10.003, 9.854, 6.749], [11.23, 5.708, 10.494], [2.583, 7.528, 5.13], [10.236, 0.54, 11.81], [1.055, 12.073, 11.096], [12.988, 3.676, 8.0], [3.878, 9.509, 2.184], [6.099, 5.371, 4.268], [12.052, 8.768, 2.726], [4.72, 3.072, 13.455], [4.023, 0.109, 6.465], [4.54, 5.834, 2.568], [4.322, 0.59, 11.004], [6.4, 12.116, 2.522], [10.406, 8.992, 9.038], [9.413, 12.77, 8.61], [11.345, 3.572, 0.677], [8.27, 1.528, 1.587], [0.001, 10.056, 5.811], [5.793, 5.966, 11.49], [1.548, 11.399, 4.685], [2.969, 8.328, 10.886], [9.482, 4.822, 7.336], [2.76, 7.728, 7.459]]}}, "structure_relaxed_by_dft": {"cubic_cell_side_angstrom": 13.523, "positions_angstrom": {"Ge": [[3.536, 9.916, 5.023], [5.072, 3.46, 5.167], [11.063, 6.349, 5.884], [0.931, 2.184, 0.769], [4.935, 8.228, 11.02], [2.11, 0.314, 12.11], [12.312, 3.013, 5.566], [9.486, 2.298, 13.087], [3.99, 3.666, 1.968]], "S": [[12.099, 11.98, 0.338], [1.781, 3.975, 1.84], [0.972, 2.313, 12.064], [5.202, 9.32, 12.936], [9.841, 11.723, 3.425], [8.238, 3.772, 12.0], [8.111, 6.459, 8.002], [2.444, 0.342, 8.458], [4.608, 2.114, 3.454], [11.784, 12.413, 3.488], [9.556, 9.277, 13.383], [3.183, 4.222, 5.992], [5.414, 10.713, 5.884], [12.899, 6.805, 7.054]], "Sb": [[11.146, 7.504, 0.556], [6.349, 9.263, 2.564], [12.585, 7.228, 9.436], [4.227, 5.476, 7.883], [3.182, 5.339, 11.621], [11.858, 13.288, 5.822], [9.118, 12.266, 1.168], [9.018, 6.756, 10.335], [2.257, 11.373, 8.553], [7.07, 4.957, 0.351], [10.127, 1.67, 9.259], [11.075, 10.667, 11.962], [6.62, 11.204, 12.154], [6.215, 0.88, 8.241], [8.925, 4.252, 2.577], [0.32, 10.33, 0.772]], "Se": [[5.38, 13.173, 13.241], [12.134, 4.975, 4.205], [7.937, 12.786, 7.121], [13.068, 9.017, 12.149], [12.265, 2.011, 1.785], [10.232, 1.914, 5.594], [6.854, 9.211, 5.129], [6.846, 2.752, 6.508], [0.321, 1.291, 4.963], [9.169, 6.836, 2.264], [2.718, 4.068, 9.459], [5.327, 11.505, 9.923], [2.184, 0.201, 1.014], [12.649, 1.408, 8.659], [10.146, 8.319, 4.846], [6.156, 9.309, 9.307], [13.239, 10.65, 8.437], [10.552, 9.981, 6.424], [11.049, 5.219, 10.275], [2.912, 7.675, 5.358], [10.741, 0.889, 11.72], [1.141, 11.957, 11.159], [12.97, 3.579, 7.815], [3.813, 9.777, 2.665], [6.374, 5.292, 4.177], [12.625, 8.649, 2.334], [5.108, 3.2, 13.491], [4.005, 0.502, 6.921], [4.637, 5.871, 2.696], [4.361, 0.597, 11.292], [6.695, 11.822, 2.094], [10.481, 8.766, 9.558], [9.317, 12.701, 9.022], [11.098, 3.769, 0.694], [8.425, 1.312, 1.419], [12.956, 10.435, 6.078], [5.653, 5.961, 10.988], [2.01, 11.556, 5.698], [2.609, 7.866, 10.83], [9.337, 5.012, 6.899], [2.698, 7.604, 7.73]]}}, "notes_on_the_results": {"why_null": "Values of r2scan_gap_ev and hse06_gap_ev that aren't known to be sound are left out."}, "run_times": ["the first learned potential's quench at 0.5 K/ps in LAMMPS, 4 melts to a run, 4 runs (399 to 401 atoms): 4,835 to 5,398 s each on 4 vCPUs (Intel Xeon).", "the second learned potential's quench at 0.5 K/ps in LAMMPS, 16 melts to a run: 5,104 s on 16 vCPUs (Intel Xeon).", "the second learned potential's quench of small cells in LAMMPS, 6 cells to a run: 154 s on 8 vCPUs (AMD EPYC).", "r²SCAN-D3 relaxation of the atoms in the DFT code, 6 cells to a run: 513 s on 16 vCPUs (Intel Xeon).", "HSE06 single point, 6 cells to a run: 506 s on 16 vCPUs (Intel Xeon).", "r²SCAN-D3 single point, 6 cells to a run: 155 s on 16 vCPUs (AMD EPYC)."]}